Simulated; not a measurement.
{"film": "amorphous In–Ga–Zn oxide (In:Ga:Zn = 3:1:1)", "defect": "one H in an oxygen vacancy", "series": "Single H atoms in oxygen vacancies in amorphous In–Ga–Zn oxide (In:Ga:Zn = 3:1:1), from site to site", "method": "Plane-wave PAW DFT in our DFT code, at the one k-point (¼, ¼, ¼) and at the film's own fixed lattice. r²SCAN found the structures, with the middle of a smooth cutoff at 330 eV in the searches and then at 540 eV. HSE06, DD-PBE0 and HISS are single points at those structures, at 510 eV. DD-PBE0 has 1/ε∞ = 0.26 of exact exchange, by the film's calculated ε∞, and HISS is a double range-separated hybrid. An even number of electrons was relaxed without spin, and then tested for a lower magnetic state in r²SCAN, but in the hybrids only at saddles with a narrow gap. \"HSE06, relaxed\" is no single point, but has each structure converged again in HSE06. At each charge DFT relaxed starting structures about the site, and for a full shell that stayed there a learned potential proposed more. The lowest form at the site was taken, which needn't be the lowest in the cell. Where hops were searched, it then settled, step by step, into any lower minimum that it reaches with its electrons kept, either over less than 0.2 eV or, if that minimum is no hop away, by a way no higher than its lowest hop. Values are for the settled form unless they say otherwise. Only forms with the H on metal were searched, and a hydroxyl beside trapped electrons may lie lower. Further electrons count as the defect's if a metal within 4.2 Å of the H has a good share of them, so their trap may be a new bond beside it. Some starts at −1 moved metals or an O by 1 to 3 Å to make room for one, and how fast such a form arises is unknown. The learned potential followed up only the first round of those starts, and only where that gave a new or lower form. A hop moves an O or H by over 1.5 Å to another site, or changes what an H is bonded to. It keeps any trapped electrons at every minimum and saddle on its way, and in r²SCAN has a barrier back of at least 0.15 eV. Its barrier is r²SCAN's highest saddle over the start, with no zero-point energy or correction for images. Where it has several, those within 0.1 eV of that one were tested too, and some lower ones, as where its prefactor is large. Its rate adds the waiting time over any of them that lengthens the wait by a quarter or more in some method. An untested one may still be the slowest. A rate is along that one way, and counts no time in any minimum but the start. A hop's end may fall further. A single hop may be undone, so these aren't the activation energies of diffusion. Climbing-image nudged elastic bands (NEBs) ran towards the likeliest neighbouring minima. A saddle was sought at each hump, and any that converged was relaxed down both sides, until saddles, or NEBs with no hump, joined the two ends, or a few rounds had run. The lowest hops found are given, with each sort of end in turn. Rates are from harmonic transition-state theory with quantum modes and no thermal expansion, times Skodje and Truhlar's tunnelling factor for a parabolic barrier. A prefactor is one saddle's rate divided by exp(−barrier/kT), so it includes the zero-point energy, which the barrier leaves out. Every method's rate has r²SCAN's prefactor, in which any other mode within 15 cm⁻¹ of zero counts as 15. The modes are the whole cell's, at the lower cutoff. Structures and charges are r²SCAN's. In, Ga and Zn count as bonded to O within 2.65, 2.35 and 2.5 Å, and to H within 2.45, 2.2 and 2.25. A bond to O is broken or made if it passes that by 0.15 Å on both sides. Coordinates are in Å from the O, the vacant site, the H or the middle of two H.", "film's_making": "The film is modelled by 8 cubic, periodic and stoichiometric cells of 168 atoms, with no surface and no hydrogen of their own. A learned potential cooled each from a melt, at 10 K/ps from 1,900 to 700 K, at no pressure. r²SCAN relaxed the cells to zero pressure, though a cube keeps a shear stress of about 1 GPa, and aged them: it put a vacancy (neutral, and +2) or a proton at each O, or a hydride beside each metal atom, relaxed, undid that and relaxed again, and kept any form that was over 0.04 eV lower with no O–O or metal–metal bond. A wider search can still find lower ones. A sputtered or ALD film isn't made so, and its structure may differ.", "known_errors": "At 34 sites r²SCAN's search was repeated with twice the effort and another seed. Of their 50 lowest barriers, 37 stayed within 0.05 eV. The rest moved by a median of 24%, and three several-fold, mostly as the defect began in another form. At the full cutoff and with opposite finite differences, 12 hops' r²SCAN prefactors moved by 0.08 of a decade (root mean square; 20%), but the harmonic approximation itself wasn't tested. Converged again in cells eight times as large, in r²SCAN at the lower cutoff, 61 barriers moved by 0.10 eV (root mean square; 12% of their mean), and most where the defect rearranges the film widely. Nine more had saddles whose filled level lay over r²SCAN's conduction edge or within 0.3 eV of it, and at least four of those ionised. Even with their electrons kept at the defect, the nine fell by 25% on average (17% in HSE06 at those structures), and two by over 75%. At the same structures, 31 r²SCAN barriers differed in VASP by 0.05 eV (root mean square; 6%). Against the RPA at the same structures, 36 barriers of defects with H were on average 12% lower in r²SCAN, and 7 to 8% in HSE06 and DD-PBE0, while HISS's scattered by 12%. For 24 of bare vacancies, the root mean square difference was 5% in HSE06 and DD-PBE0, 10% in r²SCAN and 14% in HISS.", "lab_check": "We found no measured barrier or rate that is known to be this defect's, so these values are unchecked. Models of films' anneals and transistors' drift that were built on like calculations have missed their tests against measurements.", "cell": {"atoms": "In42 Ga14 Zn14 O98", "side_Å": 13.01, "film's_density_g/cm³": 6.27}, "site": "cell 4, site 114 (In2Zn), an O that was chosen at random, apart from its cell's others", "charges": [{"charge": "+1", "start": {"vacant_O_site_in_the_perfect_film": {"its_metals_(and_how_many_O_each_has)": "Zn at 1.92 Å (4 O), In at 2.06 Å (5 O), In at 2.10 Å (5 O)", "Bader_charge_e": -1.28, "electron's_potential_energy_over_the_mean_at_O_eV": 0.35}, "hydrogen_is": "H on metal", "hydrogen": [{"nearest_O_Å": 2.678, "its_metals": "In at 1.85 Å (4 O), In at 2.04 Å (4 O)", "Bader_charge_e": -0.45}]}, "search": "48 relaxations at neighbouring places, 31 NEBs and 43 saddles", "ionising": "It can give electrons to the conduction band, as it becomes a hydroxyl. In r²SCAN the lowest such way found has its top 1.85 eV over the start. That is only an upper bound, and has no rate, since the band lies well over its true edge at this k-point.", "hops": [{"hop": "from H on metal to a hydroxyl", "saddles_on_the_way": 3, "H_moves_Å": [1.3], "film's_change": {"furthest_move": "Zn by 0.94 Å", "move_over_0.5_Å": "1 Zn and 4 O", "bonds_broken": "1 In–O, 1 Ga–O and 1 Zn–O", "bonds_made": "1 In–O, 2 Ga–O and 2 Zn–O"}, "saddle": {"its_unstable_mode_moves_most": "H", "hydrogen": [{"nearest_O_Å": 1.389, "next_O_Å": 3.17, "between_those_O_Å": 3.71, "nearest_O's_metals": "Zn at 1.89 Å (4 O), In at 2.14 Å (5 O), In at 2.17 Å (4 O)", "its_metals": "In at 1.92 Å (3 O)", "Bader_charge_e": 0.07}], "atoms_within_3.5_Å_of_the_moving_H_xyz": "H 0.00 0.00 0.00; O -0.97 0.30 0.95; In 1.06 -0.56 -1.50; Zn -0.98 -1.32 1.92; In -2.21 1.16 -0.61; O 2.66 0.85 1.49; In -0.94 1.75 2.51; O 0.84 -1.17 2.89; Ga -0.24 -3.12 -0.85; O -0.54 -3.01 1.11; O -1.87 -2.39 -1.22; O 3.17 -0.51 -1.05; O -1.60 1.68 -2.51; O -2.03 2.71 0.79; O 0.26 -2.13 -2.77", "imaginary_wavenumber_cm⁻¹": 994}, "end": {"hydrogen_is": "a hydroxyl", "hydrogen": [{"nearest_O_Å": 0.997, "next_O_Å": 2.86, "between_those_O_Å": 2.96, "nearest_O's_metals": "Zn at 1.93 Å (4 O), In at 2.17 Å (5 O), In at 2.28 Å (4 O)", "Bader_charge_e": 0.54}], "trapped_electrons": {"of_the_highest_filled_level": "In with 3 O has 27% (and gains 0.90 e)"}}, "end_over_the_start_eV": {"r²SCAN": 0.56, "HSE06": 0.59, "DD-PBE0": 0.62, "HISS": 0.93, "HSE06, relaxed": 0.58}, "barrier_eV": {"r²SCAN": 0.93, "HSE06": 1.02, "DD-PBE0": 1.04, "HISS": 1.33, "HSE06, relaxed": 1.03}, "barrier's_range_across_methods": {"eV": 0.4, "percent_of_their_mean": 37}, "zero-point_change_eV": -0.1, "rates": {"100 °C": {"prefactor_THz": 690.0, "log10_of_the_rate_per_second": {"r²SCAN": 2.3, "HSE06": 1.1, "DD-PBE0": 0.7, "HISS": -3.1, "HSE06, relaxed": 0.9}, "range_in_decades": 5.4, "H's_rate_over_D's": 2.5}, "250 °C": {"prefactor_THz": 300.0, "log10_of_the_rate_per_second": {"r²SCAN": 5.5, "HSE06": 4.7, "DD-PBE0": 4.4, "HISS": 1.7, "HSE06, relaxed": 4.5}, "range_in_decades": 3.9, "H's_rate_over_D's": 1.8}, "400 °C": {"prefactor_THz": 210.0, "log10_of_the_rate_per_second": {"r²SCAN": 7.4, "HSE06": 6.7, "DD-PBE0": 6.5, "HISS": 4.4, "HSE06, relaxed": 6.6}, "range_in_decades": 3.0, "H's_rate_over_D's": 1.6}}}, {"hop": "from H on metal to a hydroxyl", "saddles_on_the_way": 4, "H_moves_Å": [2.82], "film's_change": {"furthest_move": "Zn by 1.25 Å", "move_over_0.5_Å": "2 Zn, 5 O and 1 In", "bonds_broken": "2 In–O, 1 Ga–O and 3 Zn–O", "bonds_made": "2 In–O and 3 Zn–O"}, "saddle": {"its_unstable_mode_moves_most": "H", "hydrogen": [{"nearest_O_Å": 1.558, "its_metals": "In at 1.88 Å (3 O), In at 2.35 Å (4 O)", "Bader_charge_e": -0.03}], "atoms_within_3.5_Å_of_the_moving_H_xyz": "H 0.00 0.00 0.00; O -1.08 0.96 -0.59; In 1.49 -1.13 0.20; In -1.90 0.55 1.26; O 1.92 -0.14 -1.61; In 1.98 1.82 -0.78; Zn 0.42 -0.48 -3.01; O -1.03 -0.38 2.93; O 1.52 2.68 1.09; Zn -1.33 -2.59 -1.49; O -1.22 -3.17 0.32; O 0.38 -2.39 -2.46; O 0.65 2.74 -2.01", "imaginary_wavenumber_cm⁻¹": 949}, "end": {"hydrogen_is": "a hydroxyl", "hydrogen": [{"nearest_O_Å": 0.971, "next_O_Å": 2.13, "between_those_O_Å": 2.69, "nearest_O's_metals": "In at 2.16 Å (4 O), In at 2.29 Å (6 O), In at 2.37 Å (5 O)", "Bader_charge_e": 0.57}], "trapped_electrons": {"of_the_highest_filled_level": "In with 3 O has 27% (and gains 0.88 e), In with 4 O has 11% (and gains 0.26 e)", "closest_of_those_metals": "In–In at 3.11 Å, against 3.80 in the perfect film"}}, "end_over_the_start_eV": {"r²SCAN": -0.36, "HSE06": -0.3, "DD-PBE0": -0.28, "HISS": -0.03, "HSE06, relaxed": -0.28}, "barrier_eV": {"r²SCAN": 1.21, "HSE06": 1.38, "DD-PBE0": 1.41, "HISS": 1.73, "HSE06, relaxed": 1.39}, "barrier's_range_across_methods": {"eV": 0.52, "percent_of_their_mean": 37}, "zero-point_change_eV": -0.12, "rates": {"100 °C": {"prefactor_THz": 22000.0, "log10_of_the_rate_per_second": {"r²SCAN": 0.1, "HSE06": -2.3, "DD-PBE0": -2.7, "HISS": -7.0, "HSE06, relaxed": -2.4}, "range_in_decades": 7.1, "H's_rate_over_D's": 2.3}, "250 °C": {"prefactor_THz": 11000.0, "log10_of_the_rate_per_second": {"r²SCAN": 4.4, "HSE06": 2.7, "DD-PBE0": 2.4, "HISS": -0.6, "HSE06, relaxed": 2.6}, "range_in_decades": 5.1, "H's_rate_over_D's": 1.8}, "400 °C": {"prefactor_THz": 7800.0, "log10_of_the_rate_per_second": {"r²SCAN": 6.9, "HSE06": 5.6, "DD-PBE0": 5.3, "HISS": 2.9, "HSE06, relaxed": 5.5}, "range_in_decades": 3.9, "H's_rate_over_D's": 1.6}}, "notes": ["Its prefactor is unusually large, as the modes are much softer at the saddle. The harmonic rate may be too high, or another of its saddles may limit it."]}, {"hop": "H moves among the metals", "saddles_on_the_way": 1, "H_moves_Å": [2.68], "film's_change": {"furthest_move": "In by 0.80 Å", "move_over_0.5_Å": "1 In and 1 O", "bonds_made": "1 In–O"}, "saddle": {"its_unstable_mode_moves_most": "H", "hydrogen": [{"nearest_O_Å": 2.413, "its_metals": "In at 1.98 Å (5 O), In at 2.37 Å (4 O)", "Bader_charge_e": -0.44}], "atoms_within_3.5_Å_of_the_moving_H_xyz": "H 0.00 0.00 0.00; In -0.92 0.71 1.60; In -2.01 -0.01 -1.27; O -2.10 -0.99 0.67; O -1.97 1.73 -0.05; Zn -0.94 -2.32 1.26; O 2.76 -0.28 0.73; O 0.60 2.18 1.80; Zn -0.42 3.02 -0.32; O 1.07 2.57 -1.42; O 0.83 -2.32 2.23", "imaginary_wavenumber_cm⁻¹": 315}, "end": {"hydrogen_is": "H on metal", "hydrogen": [{"nearest_O_Å": 2.416, "its_metals": "In at 1.76 Å (5 O), Zn at 2.01 Å (4 O)", "Bader_charge_e": -0.36}]}, "end_over_the_start_eV": {"r²SCAN": 0.97, "HSE06": 0.92, "DD-PBE0": 0.92, "HISS": 0.96}, "barrier_eV": {"r²SCAN": 1.3, "HSE06": 1.34, "DD-PBE0": 1.34, "HISS": 1.48, "HSE06, relaxed": 1.35}, "barrier's_range_across_methods": {"eV": 0.18, "percent_of_their_mean": 13}, "zero-point_change_eV": -0.05, "rates": {"100 °C": {"prefactor_THz": 18.0, "log10_of_the_rate_per_second": {"r²SCAN": -4.3, "HSE06": -4.8, "DD-PBE0": -4.9, "HISS": -6.7, "HSE06, relaxed": -5.0}, "range_in_decades": 2.5, "H's_rate_over_D's": 1.6}, "250 °C": {"prefactor_THz": 14.0, "log10_of_the_rate_per_second": {"r²SCAN": 0.6, "HSE06": 0.3, "DD-PBE0": 0.2, "HISS": -1.1, "HSE06, relaxed": 0.1}, "range_in_decades": 1.8, "H's_rate_over_D's": 1.4}, "400 °C": {"prefactor_THz": 12.0, "log10_of_the_rate_per_second": {"r²SCAN": 3.4, "HSE06": 3.1, "DD-PBE0": 3.0, "HISS": 2.0, "HSE06, relaxed": 3.0}, "range_in_decades": 1.4, "H's_rate_over_D's": 1.3}}, "notes": ["At the end, relaxing in HSE06 led to another structure, with a move of 0.7 Å, so that has no value."]}]}], "note_on_the_runs": "A run of rough relaxations has up to four, with the time of all and the steps of the longest.", "run_times": ["rough r²SCAN relaxations of a search, in our DFT code, 16 runs (168 atoms): 236 to 538 s each on 8 vCPUs (AMD EPYC).", "rough r²SCAN bands, with their saddles and descents, in our DFT code, 31 runs (168 atoms): 220 to 1,991 s each on 8 vCPUs (AMD EPYC, Intel Xeon).", "r²SCAN saddle search and single point, in our DFT code, 4 runs (168 atoms): 213 to 222 s each on 8 vCPUs (AMD EPYC).", "single points in HSE06, DD-PBE0, HISS, with the search for lower states, in our DFT code, 6 runs (168 atoms): 38 to 55 s each on one H200.", "HSE06 saddle search and single point, in our DFT code, 3 runs (168 atoms): 28 s each on one H200.", "r²SCAN relaxation and single point, in our DFT code, 3 runs (168 atoms): 163 to 309 s each on 8 vCPUs (AMD EPYC, Intel Xeon).", "HSE06 relaxation and single point, in our DFT code, 3 runs (168 atoms): 23 to 28 s each on one H200.", "the whole cell's rough r²SCAN force constants, by finite differences, in our DFT code, 4 runs (168 atoms): 154 to 168 s each on one H200."]}